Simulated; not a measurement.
{"formula": "HfTa3Mn8", "space_group": "P3m1", "property": "Bader charges", "method": {"name": "r²SCAN, with Bader's analysis of the density", "program": "our DFT code", "known_error": "In our tests on over 100 crystals, our DFT code's and VASP's mean charges of an element differed by 0.01 e in the median, and by about 0.3 e at most, in perchlorates, where our DFT code's match a calculation with all the electrons."}, "notes": ["Sites are numbered by element in the order of the structure's list, and are given only where an element's atoms differ by 0.05 e or more.", "A Bader charge is not an oxidation state: in a salt it's usually smaller, and in an alloy it also counts how the atoms share the space.", "Our own script averages the atoms' charges, and gives any maximum of the density on a bond between two like atoms of a non-metal or metalloid to those atoms.", "Electrons between the atoms, as in an electride, count as an atom's unless the density has a maximum there.", "The values leave out spin–orbit coupling.", "The remaining notes are on the crystal's structure and ground state.", "r²SCAN can give a metal moments that are too large, or that the real one lacks, and can choose the wrong order."], "caution": "The crystal's structure or ground state is in some doubt; see the notes after the results.", "structure": {"cell": {"a": 4.984, "c": 8.115}, "sites": [["Hf", "1a", 0, 0, 0], ["Ta", "1a", 0, 0, 0.3771], ["Ta", "1b", "1/3", "2/3", 0.5022], ["Ta", "1b", "1/3", "2/3", 0.8655], ["Mn", "1c", "2/3", "1/3", 0.4389], ["Mn", "1c", "2/3", "1/3", 0.9335], ["Mn", "3d", 0.4957, 0.5043, 0.1893], ["Mn", "3d", 0.8381, 0.1619, 0.6842]], "relaxed_in": "r²SCAN", "starting_structure": "a guess, made by putting other elements into another crystal's structure, and relaxing or resizing it with learned potentials"}, "values": {"mean_charges_e": {"Hf": 1.33, "Ta": 0.55, "Mn": -0.37}, "charges_of_unlike_sites_e": {"Ta1": 0.57, "Ta2": 0.61, "Ta3": 0.47, "Mn1": -0.26, "Mn2": -0.39, "Mn3": -0.41, "Mn4": -0.37}, "mean_basin_volumes_Å3": {"Hf": 14.1, "Ta": 16.9, "Mn": 13.7}}, "ground_state": {"method": "r²SCAN", "program": "our DFT code", "energy_above_hull_meV_per_atom": 36, "magnetic_order": "ferrimagnetic", "kind_of_order_is_decided_in_this_method": false}, "notes_on_the_results": {"notes": ["The remaining notes are on the crystal's structure and ground state.", "The magnetic order is undecided, since the runs disagree on how the lowest states rank.", "In its magnetic order, a distortion strains the crystal by up to 0.9% and shifts atoms by up to 0.08 Å, which is averaged out in the structure that is given."]}, "run_times": {"this_property": ["Our DFT code, r²SCAN single point with Bader charges (12 atoms, 480 k-points, spin-polarised): 2.0 min on 16 vCPUs (AMD EPYC)."]}}